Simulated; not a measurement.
{"property": "how strain changes a point defect's energies", "host": "wurtzite AlN", "formula": "AlN", "defect": "P on a site of Al", "symbol": "P_Al", "method": "Plane-wave PAW DFT, in a supercell of 160 sites with one k-point away from Γ, Gaussian smearing of 0.01 eV and no symmetry, at 0 K and without vibrations, dispersion or spin–orbit coupling. Each charge starts from its own lowest site, structure and spin, which a search of many sites, rebonded shapes and random moves had found in r²SCAN and HSE06, without strain. HSE06 relaxed the atoms to 0.005 eV/Å without strain, and to 0.01 at each strain of the series. DD-r²SCAN and r²SCAN each moved the atoms again, without strain. Each method has its own lattice and elastic constants, and its cutoff's middle is 510 eV in HSE06, 570 eV in DD-r²SCAN and 570 eV in r²SCAN. DD-r²SCAN is a dielectric-dependent global hybrid on r²SCAN, whose 23.6% of exact exchange is the inverse of r²SCAN's optical permittivity. G₀W₀ gives only the slope of the host's gap, on r²SCAN's orbitals and lattice and among 6×6×2 k-points, and warned that its gap or screening isn't converged. Each relaxed cell was searched for lower electronic states. A strained one starts from the unstrained structure and magnetic order, so another form may come lower under strain. Dipoles come from the stress less the perfect supercell's, averaged over the defect's own symmetry. Charged formation energies have Kumagai and Oba's correction, with r²SCAN's static permittivity and its slope in the strain. Their dipoles take the band edge's own slope, in place of the program's estimated offset.", "known_error": "Against measurements, and as a share of their mean size, HSE06 missed the volumes of 12 dopants in Si, Ge, GaAs and diamond by 20% on average, the pressure shifts of 16 levels in Si, Ge, GaAs and InP by 19%, and the traceless dipoles of 6 defects in Si and diamond by 26%, with every clear sign right. Most of those levels' shifts are largely the band's own. No other host was checked, and so no oxide or nitride.", "definitions": "Strain and stress are positive in tension. The conventional cell's a lies along x and its b in the plane of x and y, and tensors are listed as xx, yy, zz, yz, xz and xy. The elastic dipole is minus the formation energy's slope in the strain, with the atoms' chemical potentials fixed. The relaxation volume is that energy's slope in the pressure, where 1 Å³ is 6.24 meV/GPa. It's the crystal's change of volume at a fixed number of sites. An atom's listed neighbours are only its nearest, and may leave out bonds that are over about a tenth longer. A charged defect's values depend on where its electrons go, and have the Fermi level tied to the valence band's top unless they name the conduction band. Where a strain splits either edge, dipoles and slopes take its mean, while the series takes the highest valence state and the lowest conduction one. Under biaxial strain the crystal is a film on the named plane with a free face, and under uniaxial stress a bar along the named direction with free sides, both by linear elasticity. Slopes are for the printed orientation under each equivalent plane or direction. The series takes at each sign the one that lowers the energy most, as if the defect could turn. Each charge is oriented and turned by itself, so the difference of two charges' printed slopes needn't be a level's. The values hold only for the printed form and its copies under the host's symmetry. Any form on an unlike site or along an unlike bond (basal instead of along c, or the reverse) wasn't strained, though it can lie close in energy and have slopes of the other sign.", "notes": ["By the search it can also take the charge -4, at which it wasn't strained."], "host_crystal": {"space_group": "P6_3mc", "a_b_c_Å": {"HSE06": [3.105, 3.105, 4.968], "DD-r²SCAN": [3.094, 3.094, 4.951], "r²SCAN": [3.107, 3.107, 4.979]}, "volume_per_atom_Å3": {"HSE06": 10.37, "DD-r²SCAN": 10.26, "r²SCAN": 10.41}, "bulk_modulus_GPa": {"HSE06": 212, "DD-r²SCAN": 220, "r²SCAN": 210}, "elastic_constants_in_HSE06_GPa": {"C11": 406, "C12": 140, "C13": 110, "C33": 381, "C44": 123, "C66": 133}, "band_gap_eV": {"HSE06": 5.62, "DD-r²SCAN": 6.79, "r²SCAN": 4.91}, "gap_under_pressure_meV_per_GPa": {"HSE06": 43.7, "DD-r²SCAN": 43.8, "r²SCAN": 42.1, "G₀W₀": 47.5}, "dipole_to_add_per_unit_charge_for_the_conduction_band_in_HSE06_eV": [12.2, 12.2, 4.4, 0.0, 0.0, 0.0]}, "states": [{"charge": 2, "net_spin_μB": 0, "structure_in_HSE06": {"point_group_within_0.1_Å": "3m", "in_words": "One P has 4 N at 1.68 to 1.69 Å, and lies on a site of Al, which in the perfect crystal has 4 neighbours at a mean 1.89 Å.", "nearest_atoms_Å": ["P 0.00 0.00 0.00", "N 0.00 1.59 -0.54", "N -1.38 -0.80 -0.54", "N 1.38 -0.80 -0.54", "N 0.00 0.00 1.69"]}, "Bader_charges_and_volumes_in_HSE06": "P +3.47 e and 3.8 Å³; the perfect host's Al +2.48 e and 3.7 Å³; the perfect host's N -2.48 e and 17.0 Å³", "elastic_dipole_eV": {"HSE06": [-12.9, -12.9, 6.2, 0.0, 0.0, 0.0], "DD-r²SCAN": [-13.4, -13.4, 6.2, 0.0, 0.0, 0.0], "r²SCAN": [-12.4, -12.4, 6.9, 0.0, 0.0, 0.0]}, "relaxation_volume_Å3": {"HSE06": -4.3, "DD-r²SCAN": -4.3, "r²SCAN": -3.9}, "relaxation_volume_with_the_Fermi_level_at_the_conduction_band_Å3": {"HSE06": 9.7, "DD-r²SCAN": 9.7, "r²SCAN": 9.6}, "slopes_of_the_formation_energy": {"meV_per_%_of_biaxial_strain": {"(0 0 1)": {"HSE06": 294, "DD-r²SCAN": 303, "r²SCAN": 285}}, "meV_per_%_of_strain_under_uniaxial_stress": {"[1 0 0], [1 1 0], [0 1 0]": {"HSE06": 104, "DD-r²SCAN": 108, "r²SCAN": 102}}}}, {"charge": 0, "net_spin_μB": 0, "structure_in_HSE06": {"point_group_within_0.1_Å": "3m", "in_words": "One P has 3 N at 1.77 Å, and lies on a site of Al, which in the perfect crystal has 4 neighbours at a mean 1.89 Å. One N lies between the sites, with 3 Al at 1.81 Å and 1 Al at 2.00 Å. A site of N, which in the perfect crystal has 4 neighbours at a mean 1.89 Å, is empty, with 1 P at 1.94 Å and 3 Al at 1.94 to 1.95 Å from its middle.", "nearest_atoms_Å": ["P 0.00 0.00 -1.58", "N 0.00 0.00 1.22", "N -1.43 -0.83 -2.21", "N 1.43 -0.83 -2.22", "N 0.00 1.65 -2.21", "Al 0.00 1.80 1.10", "Al 1.56 -0.90 1.09", "Al -1.56 -0.90 1.09", "Al 0.00 0.00 3.23"]}, "Bader_charges_and_volumes_in_HSE06": "P +1.96 e and 10.6 Å³; N -2.46 e and 15.6 Å³", "elastic_dipole_eV": {"HSE06": [-0.9, -0.9, 13.9, 0.0, 0.0, 0.0], "DD-r²SCAN": [-0.9, -0.9, 14.7, 0.0, 0.0, 0.0], "r²SCAN": [-0.5, -0.5, 14.4, 0.0, 0.0, 0.0]}, "relaxation_volume_Å3": {"HSE06": 3.6, "DD-r²SCAN": 3.6, "r²SCAN": 3.9}, "slopes_of_the_formation_energy": {"meV_per_%_of_biaxial_strain": {"(0 0 1)": {"HSE06": 97, "DD-r²SCAN": 101, "r²SCAN": 90}}, "meV_per_%_of_strain_under_uniaxial_stress": {"[1 0 0], [1 1 0], [0 1 0]": {"HSE06": 35, "DD-r²SCAN": 36, "r²SCAN": 32}}}}, {"charge": -2, "net_spin_μB": 0, "structure_in_HSE06": {"point_group_within_0.1_Å": "m", "in_words": "One P has 2 N at 1.83 Å, and lies 0.59 Å from a site of Al, which in the perfect crystal has 4 neighbours at a mean 1.89 Å. The host's other largest moves are N by 0.84 Å and N by 0.39 Å.", "nearest_atoms_Å": ["P 0.00 0.00 0.00", "N -1.09 -1.18 -0.88", "N 0.45 1.53 -0.89", "N 0.48 -0.30 2.58", "N 2.34 -1.37 -0.91"]}, "Bader_charges_and_volumes_in_HSE06": "P +0.51 e and 16.0 Å³", "elastic_dipole_eV": {"HSE06": [20.9, 15.7, 9.7, 0.9, -1.5, -4.5], "DD-r²SCAN": [21.7, 16.2, 10.7, 0.9, -1.6, -4.8], "r²SCAN": [20.9, 15.7, 9.5, 0.9, -1.5, -4.5]}, "relaxation_volume_Å3": {"HSE06": 11.4, "DD-r²SCAN": 11.5, "r²SCAN": 11.5}, "relaxation_volume_with_the_Fermi_level_at_the_conduction_band_Å3": {"HSE06": -2.6, "DD-r²SCAN": -2.5, "r²SCAN": -2.0}, "slopes_of_the_formation_energy": {"meV_per_%_of_biaxial_strain": {"(0 0 1)": {"HSE06": -310, "DD-r²SCAN": -318, "r²SCAN": -313}}, "meV_per_%_of_strain_under_uniaxial_stress": {"[1 0 0], [0 1 0]": {"HSE06": -144, "DD-r²SCAN": -149, "r²SCAN": -145}, "[1 1 0]": {"HSE06": -43, "DD-r²SCAN": -42, "r²SCAN": -45}}}}], "levels": [{"transition": "(+2/0)", "above_the_valence_band_eV": {"HSE06": 4.02, "DD-r²SCAN": 4.61, "r²SCAN": 3.41}, "growth_of_its_distance_from_the_valence_band_meV_per_GPa": {"HSE06": 25, "DD-r²SCAN": 25, "r²SCAN": 24}, "growth_of_its_distance_from_the_conduction_band_meV_per_GPa": {"HSE06": 19, "DD-r²SCAN": 19, "r²SCAN": 18}}, {"transition": "(0/-2)", "above_the_valence_band_eV": {"HSE06": 4.71, "DD-r²SCAN": 5.28, "r²SCAN": 4.11}, "growth_of_its_distance_from_the_valence_band_meV_per_GPa": {"HSE06": 24, "DD-r²SCAN": 25, "r²SCAN": 24}, "growth_of_its_distance_from_the_conduction_band_meV_per_GPa": {"HSE06": 19, "DD-r²SCAN": 19, "r²SCAN": 18}}], "agreement_of_the_methods": "Each of the defect's volumes and slopes has 3 methods. Of the 16 that aren't close to zero, they agree on every sign, and their range is a median 6% of the largest size. They agree on the order of the charges' volumes.", "series_in_HSE06": {"hydrostatic_pressure": {"volume_change_%": [-1.5, 0.0, 1.5], "pressure_GPa": [3.27, 0.0, -3.08], "band_gap_eV": [5.761, 5.623, 5.485], "charge_+2": {"change_in_formation_energy_meV": [-85, 0, 83], "the_same_at_the_conduction_band_meV": [191, 0, -192], "mean_distance_from_P_to_its_4_nearest_N_Å": [1.679, 1.685, 1.691]}, "charge_0": {"change_in_formation_energy_meV": [69, 0, -72], "mean_distance_from_P_to_its_3_nearest_N_Å": [1.761, 1.768, 1.775]}, "charge_-2": {"change_in_formation_energy_meV": [222, 0, -225], "mean_distance_from_P_to_its_2_nearest_N_Å": [1.822, 1.83, 1.839]}, "(+2/0)_above_the_valence_band_eV": [4.101, 4.023, 3.946], "(0/-2)_above_the_valence_band_eV": [4.79, 4.713, 4.636]}, "biaxial_strain_on_(0 0 1)": {"strain_%": [-2.0, -1.0, 0.0, 1.0, 2.0], "stress_GPa": [-10.51, -5.05, 0.0, 4.65, 8.92], "volume_change_per_unit_strain": 1.42, "band_gap_eV": [6.014, 5.84, 5.623, 5.405, 5.189], "rise_of_the_valence_top_beyond_its_mean_slope_meV": [28, -2, 0, -4, -15], "charge_+2": {"change_in_formation_energy_meV": [-543, -300, 0, 280, 538], "the_same_at_the_conduction_band_meV": [240, 134, 0, -155, -329], "mean_distance_from_P_to_its_4_nearest_N_Å": [1.674, 1.679, 1.685, 1.69, 1.696]}, "charge_0": {"change_in_formation_energy_meV": [-210, -101, 0, 93, 178], "mean_distance_from_P_to_its_3_nearest_N_Å": [1.748, 1.758, 1.768, 1.779, 1.79]}, "charge_-2": {"change_in_formation_energy_meV": [501, 297, 0, -310, -630], "mean_distance_from_P_to_its_2_nearest_N_Å": [1.804, 1.817, 1.83, 1.845, 1.861]}, "(+2/0)_above_the_valence_band_eV": [4.19, 4.123, 4.023, 3.93, 3.843], "(0/-2)_above_the_valence_band_eV": [5.069, 4.912, 4.713, 4.511, 4.309]}, "uniaxial_stress_along_[1 0 0]_unless_another_is_named": {"strain_%": [-1.0, 0.0, 1.0], "stress_GPa": [-3.53, 0.0, 3.35], "volume_change_per_unit_strain": 0.51, "band_gap_eV": [5.698, 5.623, 5.544], "charge_+2": {"change_in_formation_energy_meV": [-104, 0, 101], "the_same_at_the_conduction_band_meV": [47, 0, -56], "mean_distance_from_P_to_its_4_nearest_N_Å": [1.683, 1.685, 1.687]}, "charge_0": {"change_in_formation_energy_meV": [-36, 0, 31], "mean_distance_from_P_to_its_3_nearest_N_Å": [1.765, 1.768, 1.772]}, "charge_-2": {"direction": ["[1 1 0]", null, "[1 0 0]"], "change_in_formation_energy_meV": [38, 0, -147], "mean_distance_from_P_to_its_2_nearest_N_Å": [1.82, 1.83, 1.832]}, "(+2/0)_above_the_valence_band_eV": [4.057, 4.023, 3.988], "(0/-2)_above_the_valence_band_eV": [4.75, 4.713, 4.624]}}, "run_times": ["HSE06 relaxation and search for lower states of the perfect supercell, in the DFT code (160 atoms): 27 s on one H200.", "HSE06 relaxation and search for lower states, in the DFT code, 3 runs (160 atoms): 24 to 29 s each on one H200.", "HSE06 relaxations and searches for lower states under strain of the perfect supercell, in the DFT code, 4 runs (160 atoms): 36 to 61 s each on one H200.", "HSE06 relaxations and searches for lower states under strain, in the DFT code, 3 runs (160 atoms): 128 to 156 s each on one H200.", "DD-r²SCAN relaxation and search for lower states of the perfect supercell, in the DFT code (160 atoms): 27 s on one H200.", "DD-r²SCAN relaxation and search for lower states, in the DFT code, 3 runs (160 atoms): 31 to 36 s each on one H200.", "r²SCAN relaxation and search for lower states of the perfect supercell, in the DFT code (160 atoms): 79 s on 8 vCPUs (AMD EPYC).", "r²SCAN relaxation and search for lower states, in the DFT code, 3 runs (160 atoms): 76 to 121 s each on 8 vCPUs (AMD EPYC)."]}